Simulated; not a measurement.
{"formula": "Mg11Rh2", "space_group": "I-43m", "property": "plasma frequency and Fermi velocity", "method": {"name": "r²SCAN", "program": "The DFT code and BoltzTraP2 26.3.1", "known_error": "In our tests on 28 metals, its plasma frequencies missed the measured ones by 13% in the median and were mostly too high, most of all in the magnets Fe and FeSn, at 1.7 and 2.6 times the measured."}, "notes": ["BoltzTraP2 interpolated the bands from 120 irreducible k-points. The sums over the Fermi surface are at 300 K, without spin–orbit coupling. The plasma frequency is Drude's, unscreened. All electrons are taken to have one mean free path λ, which isn't calculated. Correlations that make electrons heavier are left out."], "structure": {"cell": {"a": 10.018}, "sites": [["Mg", "8c", 0.0999, 0.0999, 0.0999], ["Mg", "12e", 0.3482, 0, 0], ["Mg", "24g", 0.197, 0.197, 0.557], ["Rh", "8c", 0.3353, 0.3353, 0.3353]], "relaxed_in": "r²SCAN", "starting_structure": "a guess, made by putting other elements into another crystal's structure, and relaxing or resizing it with learned potentials"}, "values": {"plasma_frequency_eV": 4.13, "rms_fermi_velocity_1e5_m_per_s": 5.42, "resistivity_times_mean_free_path_1e-16_ohm_m2": 16.9}, "ground_state": {"method": "r²SCAN", "program": "dft", "energy_above_hull_meV_per_atom": 6, "magnetic_order": "none"}, "notes_on_the_results": {"notes": ["On their own k-mesh, these sums have 0.43 states per eV and atom at the Fermi level."]}, "run_times": {"this_property": ["r²SCAN single point with band energies, 7 runs (26 atoms, 5×5×5 k-mesh): from 28 s (bands at 16 k-points) to 3.4 min (bands at 320 k-points) on 16 vCPUs (Intel Xeon), summing to 12 min.", "BoltzTraP2, band interpolation and Boltzmann transport, 4 runs (26 atoms): from 6 s (12 bands, 16 irreducible k-points) to 9 s (11 bands, 120 irreducible k-points) on 4 vCPUs (AMD EPYC), summing to 30 s.", "Together these used 3.2 vCPU-hours."]}}